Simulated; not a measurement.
{"reaction": "SiH3N(CH3)2 + BBr3 → SiH2BrN(CH3)2 + BHBr2", "what": "Exchange of ligands in the gas: H on Si changes places with Br on the B of BBr3.", "about": "One reaction of two uncharged molecules in the gas. The first is a precursor for atomic layer or chemical vapour deposition, a fragment of one or the product of its earlier exchanges, and the other a co-reactant, etchant, by-product or radical that it may meet. Such reactions run where doses overlap, and are only analogues of those on a surface. The reaction was listed by rule, so the same pair may react faster in another way, and its molecules may never have been made. Each is taken as a monomer, though some, such as BH3 and many of Al's, dimerise. Formulas show which atoms are joined, and no multiple bonds.", "method": {"program": "PySCF 2.15.1, in Gaussian basis sets with density fitting. Elements beyond Kr have scalar-relativistic core potentials, and lighter ones no relativity.", "search": "The learned potential OrbMol-v2 searched each molecule's shapes, conformers and spins. It sought the path from random guesses with the bonds half made, and by drawing the free molecules together, and followed each saddle down on both sides. Isomers of one complex are taken to interconvert freely.", "structures": "The lowest few forms of each molecule and the lowest path's saddles were relaxed in ωB97X-D3(BJ), in def2-TZVP with def2-SVP on C and H. So were that path's intermediates, and the reactants' complex and the deepest one where the potential binds them by over 34 kJ/mol, in one whole spin. That functional also gave the harmonic vibrations (by finite differences), the dipoles, the Mayer bond orders and the Hirshfeld charges, whose free atoms are spherical, spin-restricted Hartree–Fock ones.", "energies": "Single points on those structures in def2-TZVPD, with no counterpoise correction. ωB97M-V is the main method, and each molecule has the spin that is lowest in it. Open shells are unrestricted, and so is a singlet saddle, pair's complex or molecule with a partly filled d shell, where ωB97X-D3(BJ) finds that lower. Those states were tested for stability only in that functional, from which the others start. The d⁰ molecules of Cr, Ru and Os were tested too, unless a doubt says otherwise, but are taken as open shells only where all four functionals prefer that by 8 kJ/mol or more, since exact exchange favours it. Other singlet molecules are restricted and untested. r²SCAN has no exact exchange, and usually puts barriers too low. Spin–orbit coupling is left out, but for the levels of free O, OH and halogen atoms, which are from separate first-order PBE0 runs in our DFT code.", "CCSD(T)": "On restricted Hartree–Fock orbitals with a frozen core, in def2-TZVPP, plus MP2's change on going to def2-QZVPP. It isn't extrapolated to a complete basis. Transition metals' outer s and p shells, and the d shells of Ga to Br and In to I, are correlated in these valence bases with no counterpoise correction, which overbinds their saddles and complexes (by up to 26 kJ/mol, or 39%, in a few tests in MP2).", "thermal_terms": "Ideal gases at 1 bar, of rigid rotors with unscaled harmonic vibrations, each in one conformer. The entropy of modes under about 100 cm⁻¹ is damped by Grimme's formula. All the methods share these terms.", "rates": "Transition-state theory from the free reactants over each saddle, with Eckart's tunnelling. That is in series with their meeting, as hard spheres 5 Å across, and with the products' parting, by detailed balance with such a meeting (or for a single product, with its falling apart at kT/h). They're forward rates, in the limit of high pressure, with any complex in a steady state. An error of 10 kJ/mol changes one eightfold at 300 °C. The shared entropies' error can be tenfold too, and isn't in the spread."}, "known_errors": ["Against measurements on small molecules, ωB97M-V missed three of our five marks. Its reaction enthalpies are off by 7 kJ/mol on average (8%) in 27 cases with no transition metal, which passed, and by 20 (24%) in 14 with one, which missed. Its 16 rates of abstraction are off threefold on average, which passed. Its 12 other rates are off twentyfold, and their changes between like cases by 106%, which missed. The worst are its only two of transition metals: Ti(NMe2)4 with NH3 is ten million times too slow, for no known reason, and Fe(CO)4 with H2, which changes spin, 20,000 times too fast. Its 20 activation energies are off by 7 kJ/mol (42%), which missed. In that order CCSD(T), which lacks that Ti case, is off by 6%, 16%, elevenfold, eightfold and 21%. Four more cases have no calculated rate. Nearly all the rates are of silanes and germanes, and none is of Mo, W, Ru, Rh or Ir, nor of an exchange between centres, a silylation, an addition to an oxo or a transfer of O.", "In 47 random cases with a rate, most of them small, a separate search from other random starts gave one over ten times higher in 1 (2%), by 300,000 times, and over ten times lower in 2.", "DFT refines only the potential's lowest saddle for a stage, unless that fails. "], "molecules": {"SiH3N(CH3)2": {"spin": "singlet", "reacting_bonds": ["Si–H 1.49 Å, order 0.95"], "charges_e": ["Si +0.34"], "dipole_D": 1.06, "symmetry_number": 1}, "BBr3": {"spin": "singlet", "reacting_bonds": ["B–Br 1.89 Å, order 1.38"], "charges_e": ["B +0.09"], "dipole_D": 0.0, "symmetry_number": 6}, "SiH2BrN(CH3)2": {"spin": "singlet", "reacting_bonds": ["Si–Br 2.24 Å, order 1.09"], "charges_e": ["Si +0.35"], "dipole_D": 2.33, "symmetry_number": 1}, "BHBr2": {"spin": "singlet", "reacting_bonds": ["B–H 1.19 Å, order 0.99"], "charges_e": ["B +0.12"], "dipole_D": 0.44, "symmetry_number": 2}}, "reaction_enthalpy_at_298_K_kJ_mol": {"ωB97M-V": -48.9, "PW6B95-D3(BJ)": -47.7, "PBE0-D3(BJ)": -47.1, "r²SCAN-D4": -46.7, "CCSD(T)": -47.6, "range": "2.2 kJ/mol, 5% of their mean size", "signs": "agree"}, "of_which_zero_point_kJ_mol": 5.2, "reaction_entropy_at_298_K_J_mol_K": 3.4, "ωB97M-V_reaction_free_energy_at_1_bar_kJ_mol": {"100 °C": -49.9, "200 °C": -49.7, "300 °C": -49.4, "400 °C": -49.0}, "paths": [{"whole_spin": "singlet", "tries": 176, "path": "The lowest found. A lower one may exist.", "stages": [{"saddle_between": "the reactants' complex and the products' complex, by descents on the potential, whose saddle is like this one", "imaginary_mode_cm-1": "127i", "enthalpy_over_the_free_reactants_at_298_K_kJ_mol": {"ωB97M-V": 21.5, "PW6B95-D3(BJ)": 14.7, "PBE0-D3(BJ)": 11.2, "r²SCAN-D4": 20.6, "range": "10.3 kJ/mol, 61% of their mean size", "signs": "agree"}, "of_which_zero_point_kJ_mol": 10.6, "entropy_at_298_K_J_mol_K": -185.3, "parting": ["Si–H 1.92 Å, order 0.26", "B–Br 2.06 Å, order 0.91"], "forming": ["Si–Br 2.63 Å, order 0.46", "B–H 1.24 Å, order 0.69"], "other_bonds_between_the_two": ["Si–B 2.56 Å, order 0.15"], "charge_on_the_first_reactants_atoms_e": 0.24, "structure_Å": "C 0.00 0.00 0.00; H 0.72 0.74 0.40; H -0.47 -0.51 0.85; H 0.56 -0.75 -0.59; N -1.01 0.64 -0.83; C -0.47 1.35 -1.98; H 0.10 0.66 -2.61; H -1.28 1.78 -2.59; H 0.19 2.17 -1.67; Si -2.54 0.99 -0.22; H -3.72 1.87 1.02; H -2.81 -0.05 0.77; H -3.56 1.22 -1.25; Br -4.35 4.05 2.31; B -3.08 2.80 1.52; Br -1.71 2.04 2.74; Br -2.11 3.59 -0.12"}], "lowest_complexes_found": [{"what": "the products' complex", "enthalpy_over_the_free_reactants_at_298_K_kJ_mol": {"ωB97M-V": -153.8, "PW6B95-D3(BJ)": -147.8, "PBE0-D3(BJ)": -151.8, "r²SCAN-D4": -139.6, "range": "14.2 kJ/mol, 10% of their mean size", "signs": "agree"}, "entropy_at_298_K_J_mol_K": -196.6, "parting": ["Si–H 3.83 Å, order 0.00", "B–Br 4.64 Å, order 0.00"], "forming": ["Si–Br 2.22 Å, order 1.13", "B–H 1.20 Å, order 0.98"], "other_bonds_between_the_two": ["N–B 1.62 Å, order 0.80", "Si–Br 3.05 Å, order 0.16"], "charge_on_the_first_reactants_atoms_e": 0.34}, {"what": "the reactants' complex", "enthalpy_over_the_free_reactants_at_298_K_kJ_mol": {"ωB97M-V": -116.9, "PW6B95-D3(BJ)": -107.7, "PBE0-D3(BJ)": -112.7, "r²SCAN-D4": -99.7, "range": "17.2 kJ/mol, 16% of their mean size", "signs": "agree"}, "entropy_at_298_K_J_mol_K": -196.4, "parting": ["Si–H 1.47 Å, order 0.97", "B–Br 2.01 Å, order 1.10"], "forming": ["Si–Br 3.17 Å, order 0.09", "B–H 3.06 Å, order 0.00"], "other_bonds_between_the_two": ["N–B 1.61 Å, order 0.84"], "charge_on_the_first_reactants_atoms_e": 0.33}]}], "rates": {"°C": [100, 200, 300, 400], "log10_rate_constant_cm3_per_molecule_and_s": {"ωB97M-V": [-19.2, -18.4, -17.9, -17.6], "PW6B95-D3(BJ)": [-18.2, -17.7, -17.3, -17.0], "PBE0-D3(BJ)": [-17.7, -17.3, -17.0, -16.8], "r²SCAN-D4": [-19.1, -18.4, -17.9, -17.5], "range": [1.5, 1.1, 0.9, 0.8]}, "ωB97M-V_log10_chance_per_collision": [-9.6, -9.0, -8.5, -8.2], "ωB97M-V_limited_at_300_°C_by": "a saddle", "ωB97M-V_tunnelling_factor_at_the_highest_saddle": [1.0, 1.0, 1.0, 1.0]}, "run_times": ["search over shapes, conformers and spins, with the learned potential OrbMol-v2, 4 runs (4 to 13 atoms): 13 to 26 s each on 4 vCPUs (AMD EPYC, Intel Xeon).", "ωB97X-D3(BJ) relaxations and vibrations, and single points in four functionals, in PySCF, 2 runs (4 to 13 atoms): 90 to 245 s each on 4 vCPUs (AMD EPYC).", "ωB97X-D3(BJ) relaxations and vibrations, and single points in four functionals, in PySCF, 2 runs (4 to 13 atoms): 130 to 243 s each on 8 vCPUs (AMD EPYC).", "search for a reaction's path, with the learned potential OrbMol-v2, 2 runs (17 atoms): 487 to 597 s each on 16 vCPUs (AMD EPYC).", "ωB97X-D3(BJ) saddle search and vibrations, and single points in four functionals, in PySCF (17 atoms): 1,199 s on 16 vCPUs (AMD EPYC).", "ωB97X-D3(BJ) relaxation of a complex, its vibrations, and single points in four functionals, in PySCF, 2 runs (17 atoms): 1,225 to 1,226 s each on 16 vCPUs (AMD EPYC).", "CCSD(T) in a triple-zeta basis, and MP2 in that and a quadruple-zeta one, in PySCF, 3 runs (4 to 13 atoms): 49 to 349 s each on 8 vCPUs (AMD EPYC).", "CCSD(T) in a triple-zeta basis, and MP2 in that and a quadruple-zeta one, in PySCF (13 atoms): 749 s on 16 vCPUs (Intel Xeon)."]}